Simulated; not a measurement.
{"series": "added HBr (3 for each (1×1) cell), on bare (-111) faces of the class: oxide", "what_changes": "the material, and with it the slab's cell and thickness", "about": "These values are gathered from the members' own records, and the series may have further members that aren't given here. A pair of members is compared in the methods that have both. The methods disagree on it if two put it in opposite orders, each by more than any stated margin, and it's otherwise too close to tell if one is within that margin. Signs are counted likewise. A percentage is null where the mean size is within the margin. Agreement between methods doesn't show that they're right.", "quantities": [{"quantity": "the mean energy of HBr(g) → HBr(surface, split or whole), in eV", "methods_and_checks": ["r²SCAN+rVV10, on the lowest structures that a search on learned potentials and DFT's relaxations found. A mean or a change counts from the starting surface. RPBE, rev-vdW-DF2 and HSE06 are single points on the r²SCAN+rVV10 structures and lattice, and of those only rev-vdW-DF2 has dispersion. The cell keeps the untreated lattice, so a modified layer can be strained. Energies have no zero-point, thermal or spin–orbit terms, and none is a barrier. These values haven't been checked against measurements."], "members": [{"member": "bare monoclinic HfO₂(-111), at 6.9 per nm²", "note": "Back bonds broken in the cell: 6. Added atoms that lie beneath a neighbour, other than H on N, O or a halogen: 0. Still whole: 1 of the 9 HBr. New bonds among the surface's own atoms: 3 Hf–O. Formed, and still on the surface: 3 H₂O (3 bonded to an atom of the surface).", "r²SCAN+rVV10": -1.47, "RPBE": -0.59, "rev-vdW-DF2": -1.24, "HSE06": -1.12}, {"member": "bare monoclinic ZrO₂(-111), at 6.8 per nm²", "note": "Back bonds broken in the cell: 6. Added atoms that lie beneath a neighbour, other than H on N, O or a halogen: 0. Still whole: 0 of the 9 HBr. New bonds among the surface's own atoms: 3 Zr–O. Formed, and still on the surface: 3 H₂O (3 bonded to an atom of the surface).", "r²SCAN+rVV10": -1.47, "RPBE": -0.54, "rev-vdW-DF2": -1.25, "HSE06": -1.13}], "agreement": {"margin": 0.03, "all methods": {"on_each_member's_sign": {"agree": 2, "disagree": 0}, "on_each_pair's_order": {"agree": 0, "disagree": 0, "too_close_to_tell": 1}}, "RPBE against r²SCAN+rVV10": {"on_each_member's_sign": {"agree": 2, "disagree": 0}, "on_each_pair's_order": {"agree": 0, "disagree": 0, "too_close_to_tell": 1}, "mean_difference": 0.905, "mean_absolute_difference_as_percent_of_the_mean_size": 61.6, "mean_absolute_difference_in_changes_between_members_as_percent_of_their_mean_size": null}, "rev-vdW-DF2 against r²SCAN+rVV10": {"on_each_member's_sign": {"agree": 2, "disagree": 0}, "on_each_pair's_order": {"agree": 0, "disagree": 0, "too_close_to_tell": 1}, "mean_difference": 0.225, "mean_absolute_difference_as_percent_of_the_mean_size": 15.3, "mean_absolute_difference_in_changes_between_members_as_percent_of_their_mean_size": null}, "HSE06 against r²SCAN+rVV10": {"on_each_member's_sign": {"agree": 2, "disagree": 0}, "on_each_pair's_order": {"agree": 0, "disagree": 0, "too_close_to_tell": 1}, "mean_difference": 0.345, "mean_absolute_difference_as_percent_of_the_mean_size": 23.5, "mean_absolute_difference_in_changes_between_members_as_percent_of_their_mean_size": null}}}, {"quantity": "the rise of the vacuum level over the slab's inside, in eV", "methods_and_checks": ["r²SCAN+rVV10, on the lowest structures that a search on learned potentials and DFT's relaxations found. A mean or a change counts from the starting surface. RPBE, rev-vdW-DF2 and HSE06 are single points on the r²SCAN+rVV10 structures and lattice, and of those only rev-vdW-DF2 has dispersion. The cell keeps the untreated lattice, so a modified layer can be strained. Energies have no zero-point, thermal or spin–orbit terms, and none is a barrier. These values haven't been checked against measurements. A rebuilt layer's shift of levels depends on the structure that its search ended in, which all the methods share. In 76 such layers a second search moved it by a mean 22% (0.24 eV) in r²SCAN+rVV10, and by up to 2 eV, with a change of sign. It moved 78 plain overlayers' shifts by a mean 4%, and seven of those by 0.05 to 0.5 eV."], "members": [{"member": "bare monoclinic HfO₂(-111), at 6.9 per nm²", "r²SCAN+rVV10": 1.22, "RPBE": 1.21, "rev-vdW-DF2": 1.06, "HSE06": 1.26}, {"member": "bare monoclinic ZrO₂(-111), at 6.8 per nm²", "r²SCAN+rVV10": 1.64, "RPBE": 1.58, "rev-vdW-DF2": 1.44, "HSE06": 1.68}], "agreement": {"margin": 0.03, "all methods": {"on_each_member's_sign": {"agree": 2, "disagree": 0}, "on_each_pair's_order": {"agree": 1, "disagree": 0}}, "RPBE against r²SCAN+rVV10": {"on_each_member's_sign": {"agree": 2, "disagree": 0}, "on_each_pair's_order": {"agree": 1, "disagree": 0}, "mean_difference": -0.035, "mean_absolute_difference_as_percent_of_the_mean_size": 2.4, "mean_absolute_difference_in_changes_between_members_as_percent_of_their_mean_size": 11.9}, "rev-vdW-DF2 against r²SCAN+rVV10": {"on_each_member's_sign": {"agree": 2, "disagree": 0}, "on_each_pair's_order": {"agree": 1, "disagree": 0}, "mean_difference": -0.18, "mean_absolute_difference_as_percent_of_the_mean_size": 12.6, "mean_absolute_difference_in_changes_between_members_as_percent_of_their_mean_size": 9.5}, "HSE06 against r²SCAN+rVV10": {"on_each_member's_sign": {"agree": 2, "disagree": 0}, "on_each_pair's_order": {"agree": 1, "disagree": 0}, "mean_difference": 0.04, "mean_absolute_difference_as_percent_of_the_mean_size": 2.8, "mean_absolute_difference_in_changes_between_members_as_percent_of_their_mean_size": 0.0}}}]}